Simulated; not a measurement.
{"formula": "MgP2", "space_group": "P2_1/c", "property": "elastic stiffness", "method": {"name": "r²SCAN, from the stresses under strains of about 1% with the atoms relaxed, at 0 K", "program": "dft", "known_error": "In our tests of r²SCAN on semiconductors and insulators without moments, the bulk modulus was typically 6% from the measured one (167 crystals), and the shear modulus 4%, mostly too high (57)."}, "notes": ["The constants are the independent ones, in Voigt's notation, with x along a and y in the plane of a and b.", "The first three moduli are a polycrystal's, as Hill's means of Reuss's and Voigt's bounds, and they give the sound speeds and the Debye temperature. The hydrostatic bulk modulus is a single crystal's, in the limit of zero pressure. The minimum conductivity is Cahill's estimate of what vibrations alone would carry in the same solid fully disordered, at high temperature, and isn't the crystal's.", "An elastically stable crystal can still have unstable vibrations."], "structure": {"cell": {"a": 9.38, "b": 7.635, "c": 7.937, "beta": 102.34}, "sites": [["Mg", "4e", 0.0742, 0.2468, 0.3912], ["Mg", "4e", 0.3897, 0.6004, 0.2243], ["P", "4e", 0.0945, 0.7368, 0.901], ["P", "4e", 0.2321, 0.5267, 0.4498], ["P", "4e", 0.2464, 0.5164, 0.9161], ["P", "4e", 0.3679, 0.5625, 0.7109]], "relaxed_in": "r²SCAN", "starting_structure": "a guess, made by putting other elements into another crystal's structure, and relaxing or resizing it with learned potentials"}, "values": {"bulk_modulus_GPa": 54.6, "shear_modulus_GPa": 23.7, "young_modulus_GPa": 62.1, "poisson_ratio": 0.31, "elastically_stable": true, "elastic_constants_GPa": {"C11": 88.2, "C12": 44.9, "C13": 41.7, "C22": 83.2, "C23": 24.8, "C33": 101, "C44": 14.9, "C55": 27.3, "C66": 29.7, "C15": -1.3, "C25": 4.6, "C35": -0.7, "C46": 3.9}, "density_g_per_cm3": 2.06, "hydrostatic_bulk_modulus_GPa": 54.3, "bulk_modulus_bounds_GPa": [54.3, 55.0], "shear_modulus_bounds_GPa": [22.3, 25.1], "universal_anisotropy_index": 0.64, "bulk_over_shear_modulus": 2.31, "young_moduli_along_x_y_z_GPa": [55.0, 59.2, 80.8], "linear_compressibilities_along_x_y_z_per_TPa": [4.41, 7.85, 6.16], "longitudinal_sound_speed_km_per_s": 6.46, "transverse_sound_speed_km_per_s": 3.39, "mean_sound_speed_km_per_s": 3.79, "debye_temperature_K": 396, "minimum_lattice_thermal_conductivity_W_per_m_K": 0.91}, "ground_state": {"method": "r²SCAN", "program": "dft", "energy_above_hull_meV_per_atom": 64, "magnetic_order": "none"}, "notes_on_the_results": {"notes": ["The remaining notes are on the crystal's structure and ground state.", "At its size, the gap in r²SCAN is typically 20 to 40% too narrow, by our tests, and can be under half the real one."]}, "run_times": {"this_property": ["r²SCAN relaxation in a fixed cell for the elastic constants, 9 runs (24 atoms, 36 k-points): from 12 s (3 steps) to 46 s (5 steps) on 16 vCPUs, summing to 3.6 min."]}}